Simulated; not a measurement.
{"property": "local vibrational modes of a defect", "host": "4H-SiC", "formula": "SiC", "defect": "F on a site of C paired with vanadium (V, which isn't a vacancy) on a site of Si", "symbol": "F_C–V_Si", "charge": "+3", "space_group_of_the_host": "P6_3mc", "series": ["Local modes of F on a site of C paired with another defect, in 4H-SiC", "Local modes of F_C–V_Si in 4H-SiC, by charge", "Local modes of F_C–V_Si(+3) across hosts"], "method": "Every value is calculated by DFT, and not measured, in the plane-wave PAW program VASP 6.6.1, and is in the meta-GGA r²SCAN unless it's under another method's name. The cell has 96 sites, on the lattice of r²SCAN in our DFT code, with one mean-value k-point, a cutoff of 500 eV and the PAW files C_GW_new, F_GW_new, Si and V_sv_GW. Its charge has a uniform background, and its forces no correction for that. Each run began with a rough one in PBEsol, from neutral atoms, whose mismatch in charge can set off a BRMIX warning there. The form and spin that it starts from were the lowest at this charge in HSE06, in a search of many sites, shapes and spins in our DFT code, on an earlier build, in which this charge is stable for some Fermi levels. That leaves out states whose carrier spreads into the host's bands. Such a search misses a lower form in about 4% of cases. r²SCAN relaxed that start, and moved the light atom (F#1) by ±0.02 Å along three axes. The other force constants began as the perfect supercell's in r²SCAN, with guessed springs for new bonds. Those that a local mode needs were then calculated, by further moves along it, until at least 95% of it lay along calculated moves. That analysis is by our own code. To compare methods, the screened hybrid HSE06 and the GGAs PBEsol and RPBE were each set to relax the defect in that cell, and to move one light atom there along its stiffest axis. All keep that one lattice. Each method's own would change its values. There is no dispersion term, spin–orbit coupling, temperature or zero-point expansion of the lattice.", "lab_check": "For modes of heavier atoms, r²SCAN passed a check against 45 measured lines in semiconductors, with none in an oxide. It found no mode for one. Its harmonic values of the rest were 2.0% off on average and 9% at worst, and its changes between defects in one host were 8% off, with the right sign in 269 of the 270 that were over 3%. HSE06 was about 2% off, and PBEsol and RPBE 3 to 4% too low. Over both H and heavier atoms, 45 isotope shifts were 4.6% off. Most of the measured lines were read in abstracts, reviews and tables, and no mode in a gap of the host's bands was among them.", "known_error": "In 95 defects in oxides, nitrides and other crystals with wide gaps, a cell of about twice this size changed local modes by 0.5% on average and 2.6% at most, but for one that relaxed otherwise. A 2×2×2 k-mesh changed those of about 120 defects by 0.2% on average and 3% at most. Harder PAW files at 950 eV changed 115 defects' modes by 0.5% on average and 7% at most. Moving every atom changed three defects' by at most 0.2%. A mode near a band's edge can count as local in one cell and not in another, and one can be missed if it's weakly localised, above all in a gap, or if it lies mostly on a displaced neighbour. Under 1,000 cm⁻¹ HSE06's values, which come from its forces, are now and then rough. ", "definitions": "A local mode here lies outside the perfect crystal's phonon bands (over 1% above their top, or in a gap and 2.5% clear of them), and has at least 30% of its kinetic energy on the light atoms and their neighbours. The defect's other atoms may have modes of their own, which are given apart, and only where they were calculated and lie over 2% above the bands. The point group is that of the atoms within about 3 Å of the defect, to 0.05 Å. Modes that it makes degenerate are given as one, at their mean, since the cell's shape and its k-points can split them, and can lower the point group too. Wavenumbers are harmonic unless they're called anharmonic, and are for each element's commonest isotope. Whether a mode shows in infrared absorption or Raman scattering isn't calculated. A light atom's force constants and own wavenumbers are with every other atom held, along its three principal axes, and aren't lines of a spectrum. Its quartiles are those of the wavenumbers among which its kinetic energy along that axis is shared once all atoms move. Inside the host's bands these are rough, since they rest mostly on the perfect crystal's force constants, and are no sharp lines. A small v is a vacancy.", "structure_in_r²SCAN": {"shape": "One F lies on a 4-fold site of C, with 3 Si at 1.83 to 2.28 Å. One V lies 0.78 Å from a 4-fold site of Si, with 4 C at 1.89 to 2.21 Å and 3 Si at 2.56 to 2.63 Å. Those two atoms are 2.75 Å apart.", "point_group": "Cs", "atoms_Å": {"F#1": "0.000 0.000 0.000", "Si#2": "-1.494 0.872 0.598", "Si#3": "0.176 -2.159 0.649", "Si#4": "1.976 0.946 0.647", "V#5": "0.140 -0.053 -2.745"}, "largest_force_left_eV/Å": 0.01}, "electrons_in_r²SCAN": {"net_spin_μB": 1, "moments_in_the_atoms'_spheres_μB": {"V#5": 0.84}, "least_gap_within_one_spin_at_the_k_point_eV": 0.79, "energies_of_other_net_spins_above_it_unrelaxed_eV": {"3 μB": 1.85}}, "top_of_the_host's_phonon_bands_in_r²SCAN": "956 cm⁻¹, from the force constants of a perfect cell of 160 sites. Those lack the long-range field of the longest longitudinal optical waves, which may lie higher, or in a gap. Without that field a gap among the optical bands can also close, and a mode in it then isn't listed.", "local_modes": "In r²SCAN none was found about F#1, whose motion is shared among the host's own modes, or only weakly localised.", "light_atoms_in_r²SCAN": [{"atom": "F#1", "neighbours_Å": {"Si#2": 1.83, "Si#3": 2.261, "Si#4": 2.284}, "principal_axes": [{"axis": "-0.67 0.37 0.65", "force_constant_eV/Å²": 6.67, "own_wavenumber_cm⁻¹": 309, "quartiles_cm⁻¹": [240, 250, 350]}, {"axis": "0.61 -0.23 0.76", "force_constant_eV/Å²": 3.74, "own_wavenumber_cm⁻¹": 231, "quartiles_cm⁻¹": [170, 220, 220]}, {"axis": "-0.44 -0.90 0.07", "force_constant_eV/Å²": 2.87, "own_wavenumber_cm⁻¹": 203, "quartiles_cm⁻¹": [110, 110, 240]}]}], "own_wavenumber_of_F#1_along_its_stiffest_axis": {"by_method_cm⁻¹": {"r²SCAN": 309, "HSE06": 319, "PBEsol": 271, "RPBE": 255}, "methods'_range_as_%_of_their_mean": 22.0}, "bonds_by_method_Å": {"F#1–Si#2": {"r²SCAN": 1.83, "HSE06": 1.823, "PBEsol": 1.874, "RPBE": 1.931}}, "host_crystal": {"primitive_cell_Å": ["3.0779 0.0000 0.0000", "-1.5390 2.6655 0.0000", "0.0000 0.0000 10.0772"], "supercell_matrices": {"96 sites": [[4, 2, 0], [-2, 2, 0], [1, 2, 1]]}}, "run_times": ["r²SCAN relaxation, force constants and local modes, in VASP, in the small cell (96 atoms): 1,917 s on 16 vCPUs (Intel Xeon).", "HSE06 relaxation and displacements, in VASP, in the small cell (96 atoms): 5,080 s on 32 vCPUs (Intel Xeon).", "PBEsol relaxation and displacements, in VASP, in the small cell (96 atoms): 1,114 s on 16 vCPUs (AMD EPYC).", "RPBE relaxation and displacements, in VASP, in the small cell (96 atoms): 478 s on 16 vCPUs (AMD EPYC).", "r²SCAN single point at another spin, in VASP, in the small cell (96 atoms): 262 s on 16 vCPUs (AMD EPYC)."]}